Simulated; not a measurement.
{"reaction": "Hf(CH3)2Cp2 + SiF(OSiH3)3 → Hf(CH3)Cp2F + Si(CH3)(OSiH3)3", "site": "SiF(OSiH3)3 stands for a fluoride. The surface is silica.", "what": "Exchange. It breaks Hf–C and Si–F, and makes Hf–F and Si–C.", "abbreviations": {"Cp": "cyclopentadienyl, C5H5"}, "about": "In area-selective deposition, unwanted growth often starts at a few sites or flaws of the surface that should stay bare. This is one first reaction at such a site, of a precursor, a fragment of one, an inhibitor, a co-reactant or a by-product. The second reactant is a small molecule that stands for one site of a surface, and its other groups only cap the bonds that would go on into the solid. It's free in the gas, so it lacks the solid's stiffness, crowding and neighbouring sites, and a cap that bends round and binds can set a value or a trend. Each molecule is taken as a monomer, though some dimerise, as many of Al's do. The entropies and rates are those of two free molecules, so they don't give a chance of sticking to a surface. The reaction was listed by rule, so the same pair may react faster in another way, and its molecules may never have been made. A complex may be held by a cap, and needn't be the lowest. Formulas show which atoms were joined at the start, and no multiple bonds.", "method": {"program": "PySCF 2.15.1, in Gaussian basis sets with density fitting. Elements beyond Kr have scalar-relativistic core potentials, and lighter ones no relativity.", "search": "The learned potential OrbMol-v2 searched each molecule's shapes, conformers and spins. It sought the path from random guesses with the bonds half made, and by drawing the free molecules together, and followed each saddle down on both sides. Isomers of one complex are taken to interconvert freely.", "structures": "The lowest few forms of each molecule and the lowest path's saddles were relaxed in ωB97X-D3(BJ), in def2-TZVP with def2-SVP on C and H. So were that path's intermediates, and the reactants' complex and the deepest one where the potential binds them by over 34 kJ/mol, in one whole spin. That functional also gave the harmonic vibrations (by finite differences), the dipoles, the Mayer bond orders and the Hirshfeld charges, whose free atoms are spherical, spin-restricted Hartree–Fock ones.", "energies": "Single points on those structures in def2-TZVPD, with no counterpoise correction. ωB97M-V is the main method, and each molecule has the spin that is lowest in it. Open shells are unrestricted, and so is a singlet saddle, pair's complex or molecule with a partly filled d shell, where ωB97X-D3(BJ) finds that lower. Those states were tested for stability only in that functional, from which the others start. The d⁰ molecules of Cr, Ru and Os were tested too, unless a doubt says otherwise, but are taken as open shells only where all four functionals prefer that by 8 kJ/mol or more, since exact exchange favours it. Other singlet molecules are restricted and untested. r²SCAN has no exact exchange, and usually puts barriers too low. Spin–orbit coupling is left out, but for the levels of free O, OH and halogen atoms, which are from separate first-order PBE0 runs in our DFT code.", "thermal_terms": "Ideal gases at 1 bar, of rigid rotors with unscaled harmonic vibrations, each in one conformer. The entropy of modes under about 100 cm⁻¹ is damped by Grimme's formula. All the methods share these terms.", "rates": "Transition-state theory from the free reactants over each saddle, with Eckart's tunnelling. That is in series with their meeting, as hard spheres 5 Å across, and with the products' parting, by detailed balance with such a meeting (or for a single product, with its falling apart at kT/h). They're forward rates, in the limit of high pressure, with any complex in a steady state. An error of 10 kJ/mol changes one eightfold at 300 °C. The shared entropies' error can be tenfold too, and isn't in the spread."}, "known_errors": ["Against measurements on small molecules, ωB97M-V missed three of our five marks. Its reaction enthalpies are off by 7 kJ/mol on average (8%) in 27 cases with no transition metal, which passed, and by 20 (24%) in 14 with one, which missed. Its 16 rates of abstraction are off threefold on average, which passed. Its 12 other rates are off twentyfold, and their changes between like cases by 106%, which missed. The worst are its only two of transition metals: Ti(NMe2)4 with NH3 is ten million times too slow, for no known reason, and Fe(CO)4 with H2, which changes spin, 20,000 times too fast. Its 20 activation energies are off by 7 kJ/mol (42%), which missed. In that order CCSD(T), which lacks that Ti case, is off by 6%, 16%, elevenfold, eightfold and 21%. Four more cases have no calculated rate. Nearly all the rates are of silanes and germanes, and none is of Mo, W, Ru, Rh or Ir, nor of an exchange between centres, a silylation, an addition to an oxo or a transfer of O.", "In 47 random cases with a rate, most of them small, a separate search from other random starts gave one over ten times higher in 1 (2%), by 300,000 times, and over ten times lower in 2.", "DFT refines only the potential's lowest saddle for a stage, unless that fails. ", "No site's model was checked against a measurement on a surface. So a small difference between two sites may be chance."], "molecules": {"Hf(CH3)2Cp2": {"spin": "singlet", "reacting_bonds": ["Hf–C 2.25 Å, order 1.07"], "charges_e": ["Hf +0.53"], "dipole_D": 1.9, "symmetry_number": 2}, "SiF(OSiH3)3": {"spin": "singlet", "reacting_bonds": ["Si–F 1.58 Å, order 1.22"], "charges_e": ["Si +0.63"], "dipole_D": 2.32, "symmetry_number": 3}, "Hf(CH3)Cp2F": {"spin": "singlet", "reacting_bonds": ["Hf–F 1.94 Å, order 0.98"], "charges_e": ["Hf +0.57"], "dipole_D": 2.7, "symmetry_number": 1}, "Si(CH3)(OSiH3)3": {"spin": "singlet", "reacting_bonds": ["Si–C 1.84 Å, order 1.22"], "charges_e": ["Si +0.57"], "dipole_D": 0.15, "symmetry_number": 3}}, "reaction_enthalpy_at_298_K_kJ_mol": {"ωB97M-V": -72.8, "PW6B95-D3(BJ)": -73.4, "PBE0-D3(BJ)": -74.8, "r²SCAN-D4": -76.6, "range": "3.8 kJ/mol, 5% of their mean size", "signs": "agree"}, "of_which_zero_point_kJ_mol": 3.3, "reaction_entropy_at_298_K_J_mol_K": 0.1, "ωB97M-V_reaction_free_energy_at_1_bar_kJ_mol": {"100 °C": -73.0, "200 °C": -73.2, "300 °C": -73.4, "400 °C": -73.6}, "paths": [{"whole_spin": "singlet", "tries": 224, "path": "The lowest found. A lower one may exist.", "stages": [{"imaginary_mode_cm-1": "203i", "enthalpy_over_the_free_reactants_at_298_K_kJ_mol": {"ωB97M-V": 73.0, "PW6B95-D3(BJ)": 65.4, "PBE0-D3(BJ)": 79.8, "r²SCAN-D4": 79.5, "range": "14.4 kJ/mol, 19% of their mean size", "signs": "agree"}, "of_which_zero_point_kJ_mol": 9.5, "entropy_at_298_K_J_mol_K": -226.5, "parting": ["Hf–C 2.31 Å, order 0.77", "Si–F 1.63 Å, order 0.91"], "forming": ["Hf–F 2.63 Å, order 0.11", "Si–C 2.46 Å, order 0.35"], "charge_on_the_first_reactants_atoms_e": 0.14, "structure_Å": "Hf 0.00 0.00 0.00; C -0.90 -1.52 1.44; H -1.49 -1.03 2.23; H -0.14 -2.14 1.94; H -1.59 -2.22 0.92; C -2.21 0.50 -0.44; H -3.11 0.93 -0.90; H -2.38 -0.58 -0.58; H -2.36 0.72 0.63; C -0.14 -1.65 -1.93; H -1.13 -1.92 -2.33; C 0.55 -2.31 -0.89; H 0.20 -3.17 -0.33; C 1.77 -1.62 -0.67; H 2.52 -1.89 0.07; C 1.84 -0.55 -1.61; H 2.66 0.16 -1.72; C 0.67 -0.58 -2.39; H 0.43 0.10 -3.20; C 1.04 0.51 2.26; H 1.13 -0.29 2.98; C 2.00 0.87 1.27; H 2.96 0.39 1.12; C 1.47 1.95 0.52; H 1.96 2.44 -0.32; C 0.20 2.28 1.06; H -0.47 3.05 0.69; C -0.06 1.39 2.12; H -0.97 1.37 2.72; F -0.14 1.97 -1.74; Si -1.68 2.07 -2.26; O -2.61 3.07 -1.36; Si -3.08 4.61 -1.73; H -3.89 5.09 -0.58; H -1.90 5.50 -1.88; H -3.90 4.65 -2.96; O -1.35 3.10 -3.54; Si 0.02 3.75 -4.16; H 0.66 4.67 -3.17; H -0.33 4.52 -5.38; H 1.00 2.69 -4.51; O -2.28 0.82 -3.11; Si -2.42 0.69 -4.75; H -2.94 -0.68 -5.01; H -1.10 0.83 -5.41; H -3.37 1.69 -5.30"}], "lowest_complexes_found": [{"what": "the products' complex", "enthalpy_over_the_free_reactants_at_298_K_kJ_mol": {"ωB97M-V": -111.3, "PW6B95-D3(BJ)": -115.4, "PBE0-D3(BJ)": -108.3, "r²SCAN-D4": -108.3, "range": "7.1 kJ/mol, 6% of their mean size", "signs": "agree"}, "entropy_at_298_K_J_mol_K": -189.6, "parting": ["Hf–C 4.51 Å, order 0.00", "Si–F 3.04 Å, order 0.00"], "forming": ["Hf–F 1.96 Å, order 0.80", "Si–C 1.84 Å, order 1.21"], "charge_on_the_first_reactants_atoms_e": 0.28}]}], "rates": {"°C": [100, 200, 300, 400], "log10_rate_constant_cm3_per_molecule_and_s": {"ωB97M-V": [-28.5, -26.1, -24.6, -23.4], "PW6B95-D3(BJ)": [-27.4, -25.3, -23.9, -22.9], "PBE0-D3(BJ)": [-29.4, -26.9, -25.2, -24.0], "r²SCAN-D4": [-29.4, -26.8, -25.2, -23.9], "range": [2.0, 1.6, 1.3, 1.1]}, "ωB97M-V_log10_chance_per_collision": [-18.8, -16.5, -15.0, -13.9], "ωB97M-V_limited_at_300_°C_by": "a saddle", "ωB97M-V_tunnelling_factor_at_the_highest_saddle": [1.0, 1.0, 1.0, 1.0]}, "run_times": ["search over shapes, conformers and spins, with the learned potential OrbMol-v2, 2 runs (26 to 29 atoms): 120 to 193 s each on 16 vCPUs (AMD EPYC, Intel Xeon).", "ωB97X-D3(BJ) relaxations and vibrations, and single points in four functionals, in PySCF, 2 runs (26 to 29 atoms): 3,263 to 4,411 s each on 8 vCPUs (AMD EPYC).", "search over shapes, conformers and spins, with the learned potential OrbMol-v2, 2 runs (17 to 20 atoms): 45 to 109 s each on 4 vCPUs (AMD EPYC, Intel Xeon).", "ωB97X-D3(BJ) relaxations and vibrations, and single points in four functionals, in PySCF, 2 runs (17 to 20 atoms): 697 to 857 s each on 16 vCPUs (AMD EPYC).", "search for a reaction's path, with the learned potential OrbMol-v2 (46 atoms): 3,064 s on 16 vCPUs (AMD EPYC).", "ωB97X-D3(BJ) saddle search and vibrations, and single points in four functionals, in PySCF (46 atoms): 18,404 s on 32 vCPUs (AMD EPYC).", "ωB97X-D3(BJ) relaxation of a complex, its vibrations, and single points in four functionals, in PySCF (46 atoms): 18,953 s on 32 vCPUs (Intel Xeon).", "search for a reaction's path, with the learned potential OrbMol-v2 (46 atoms): 2,544 s on 32 vCPUs (AMD EPYC)."]}